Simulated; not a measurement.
{"formula": "Ra4ScWReO12", "space_group": "R3m", "property": "effective masses", "method": {"name": "r²SCAN without spin–orbit coupling or phonons, as the bare bands' conductivity masses, averaged over each edge's carriers at 300 K", "program": "The DFT code and BoltzTraP2 26.3.1"}, "notes": ["A carrier's mass is the harmonic mean over directions.", "The distance to the next band is the least at one k-point, among the states within 0.1 eV of the edge.", "Spin–orbit coupling on its heavy atoms can change the masses markedly.", "Values are capped at 50 mₑ. A heavier mass is only rough, and the interpolation's noise can make it far too light.", "Coordinates of k are in the reciprocal axes of the conventional cell.", "The remaining notes are on the crystal's structure and ground state.", "Nearly all the compounds of Ra from which the hull is built are copies of like elements' compounds, so a missing competing phase is likelier than usual.", "The gap in r²SCAN is typically 20 to 30% too narrow, by our tests.", "With spin–orbit coupling a gap in r²SCAN is usually too narrow, so it needn't be nearer the real one than the gap without."], "caution": "Some of these results are doubtful; see the notes after them.", "structure": {"cell": {"a": 5.858, "c": 28.499}, "sites": [["Ra", "3a", 0, 0, 0], ["Ra", "3a", 0, 0, 0.1566], ["Ra", "3a", 0, 0, 0.4209], ["Ra", "3a", 0, 0, 0.582], ["Sc", "3a", 0, 0, 0.2927], ["W", "3a", 0, 0, 0.7105], ["Re", "3a", 0, 0, 0.8716], ["O", "9b", 0.1557, 0.8443, 0.7431], ["O", "9b", 0.1557, 0.8443, 0.913], ["O", "9b", 0.1728, 0.8272, 0.3322], ["O", "9b", 0.1813, 0.8187, 0.5046]], "relaxed_in": "r²SCAN", "starting_structure": "a guess, made by putting other elements into another crystal's structure, with its cell estimated from like compounds, by learned potentials and a fit to DFT's volumes"}, "values": {"electron_mass_mₑ": 2.2, "electron_masses_by_direction_mₑ": {"in the ab plane": 1.5, "along c": "over 50"}, "electron_density_of_states_mass_mₑ": 7.8, "effective_density_of_conduction_states_at_300_K_per_cm3": 5.5e+20, "conduction_bottom_at": "zone-boundary point k = (0.5, 0, 0.5)", "distance_to_the_next_conduction_band_eV": 0.24, "hole_mass_mₑ": 5.3, "hole_masses_by_direction_mₑ": {"in the ab plane": 3.7, "along c": 41}, "hole_density_of_states_mass_mₑ": 15, "effective_density_of_valence_states_at_300_K_per_cm3": 1.5e+21, "valence_top_at": "zone-boundary point k = (0, 0, 1.5)", "distance_to_the_next_valence_band_eV": 0.0}, "ground_state": {"method": "r²SCAN", "program": "dft", "energy_above_hull_meV_per_atom": 0, "magnetic_order": "none"}, "notes_on_the_results": {"notes": ["Electrons, whose edge lies at the zone-boundary point k = (0.5, 0, 0.5): 1.51 mₑ in the ab plane and 100 along c, with a harmonic mean of 2.24. Their density-of-states mass, with all bands and valleys, is 7.80 mₑ. At the edge's own wavevector, the next band lies 0.46 eV higher. Among the states within 0.1 eV of the edge, that vertical distance falls to about 0.24 eV.", "Two bands meet at the valence top, to within 5 meV.", "With spin–orbit coupling the valence top is at Γ, so the holes' masses may differ from these."], "on_the_method": {"known_error": "We have no test on bands as narrow as its holes', whose masses depend strongly on the functional, and whose real carriers often hop as small polarons, while in our tests the electrons' masses of 12 semiconductors were 8% off HSE06's."}}, "run_times": {"this_property": ["r²SCAN single point with band energies, 2 runs (19 atoms, 32 k-points): 34 s (bands at 1 k-point) and 62 s (bands at 28 k-points) on 4 vCPUs (Intel Xeon).", "r²SCAN single point with band energies, 4 runs (19 atoms, 32 k-points): from 86 s (bands at 180 k-points) to 2.2 min (bands at 320 k-points) on 16 vCPUs (Intel Xeon), summing to 7.1 min.", "BoltzTraP2, band interpolation and Boltzmann transport (19 atoms, 9 bands, 428 irreducible k-points): 6 s on 4 vCPUs (Intel Xeon).", "Together these used 2.0 vCPU-hours."]}}